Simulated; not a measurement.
{"material": "amorphous Si₆₉Y₃₁ oxynitride with 18% N", "family": "silicate, aluminate and oxynitride glasses", "design": {"Al": 0, "Mg": 0, "Sr": 0, "La": 0, "Y": 31, "Sc": 0, "Ta": 0, "Ti": 0, "nitrogen": 18}, "nominal_atomic_percent": {"Si": 25.62, "Y": 11.51, "O": 51.55, "N": 11.31}, "method": "One small cell of this glass, which a learned potential quenched from the melt. r²SCAN in the DFT code relaxed the atoms without spin, in a cell whose volume the potential had set, and HSE06 was run on the result. A gap lies between a cell's highest filled and lowest empty levels at Γ, so tail and defect states count. The formation energy is from the elements' crystals and O₂ and N₂ molecules, with no correction. The quench is many orders of magnitude faster than any real melt's, and the glass has no hydrogen or pores, so a deposited film may be denser or lighter. This composition may crystallise, unmix or lose nitrogen when it is really melted.", "check_against_measurements": "None of these values has been checked against measurements.", "atoms_in_the_cell": {"N": 9, "O": 40, "Si": 20, "Y": 9}, "shows_crystalline_order": false, "formation_energy_ev_per_atom": -2.797, "r2scan_gap_ev": 4.2, "hse06_gap_ev": 5.116, "relaxation": {"converged": true, "steps": 8, "energy_change_ev": -0.113, "largest_force_left_ev_per_angstrom": 0.018}, "structure_from_the_learned_potential": {"cubic_cell_side_angstrom": 10.164, "positions_angstrom": {"N": [[1.477, 7.988, 8.311], [8.889, 8.792, 4.226], [8.204, 4.415, 7.946], [2.48, 1.471, 1.753], [1.139, 2.251, 4.337], [10.08, 0.492, 2.531], [0.281, 5.48, 7.62], [4.077, 6.102, 3.76], [6.333, 7.719, 3.021]], "O": [[0.24, 3.177, 9.215], [1.195, 8.626, 0.785], [2.077, 6.117, 0.02], [3.025, 5.883, 7.613], [1.422, 6.137, 2.662], [6.6, 8.788, 5.642], [6.603, 5.145, 3.883], [10.103, 2.903, 6.585], [4.885, 9.365, 7.843], [8.929, 3.818, 4.335], [6.137, 2.354, 7.815], [0.327, 2.953, 1.715], [2.511, 8.968, 3.856], [7.112, 0.145, 3.379], [5.897, 7.257, 9.321], [3.617, 8.117, 9.928], [8.139, 9.075, 0.699], [7.468, 10.03, 8.458], [3.053, 4.232, 1.897], [8.393, 7.323, 7.4], [5.475, 4.856, 7.785], [5.622, 9.767, 0.139], [7.449, 1.484, 0.433], [9.016, 6.209, 9.818], [2.049, 9.679, 6.324], [7.398, 3.236, 2.285], [3.843, 2.443, 4.015], [6.406, 3.837, 9.982], [5.077, 2.244, 1.562], [8.893, 1.245, 4.967], [2.397, 0.496, 8.798], [3.128, 3.048, 6.439], [4.083, 7.945, 5.853], [4.639, 0.338, 5.481], [5.54, 5.787, 1.447], [2.338, 4.547, 4.586], [1.613, 7.153, 5.758], [8.689, 5.55, 2.242], [0.037, 0.117, 8.081], [3.579, 3.116, 9.781]], "Si": [[1.021, 1.809, 2.664], [5.032, 8.604, 9.314], [3.477, 2.754, 1.214], [9.783, 2.626, 5.044], [2.018, 7.719, 9.919], [2.608, 2.938, 4.896], [6.64, 3.803, 8.284], [1.512, 9.647, 7.871], [7.251, 10.113, 10.03], [5.567, 6.214, 3.038], [8.8, 0.272, 3.611], [8.88, 6.038, 8.186], [7.942, 4.472, 3.203], [2.572, 8.439, 5.375], [6.578, 2.721, 1.014], [7.18, 8.704, 4.013], [1.569, 6.547, 7.343], [2.74, 5.319, 3.16], [9.859, 3.856, 7.853], [5.113, 9.179, 6.223]], "Y": [[0.583, 1.17, 10.152], [0.626, 8.316, 2.856], [7.382, 7.053, 0.903], [4.305, 0.559, 3.267], [0.353, 4.962, 0.907], [4.297, 5.453, 9.695], [8.599, 9.341, 6.851], [4.211, 5.275, 5.954], [4.065, 1.759, 7.9]]}}, "structure_relaxed_by_dft": {"cubic_cell_side_angstrom": 10.164, "positions_angstrom": {"N": [[1.513, 7.964, 8.312], [8.882, 8.781, 4.202], [8.199, 4.447, 7.928], [2.527, 1.442, 1.808], [1.139, 2.247, 4.322], [10.085, 0.476, 2.525], [0.293, 5.466, 7.623], [4.1, 6.055, 3.772], [6.329, 7.723, 3.003]], "O": [[0.192, 3.15, 9.198], [1.194, 8.601, 0.789], [2.081, 6.092, 0.01], [3.025, 5.844, 7.578], [1.428, 6.124, 2.675], [6.58, 8.791, 5.637], [6.627, 5.173, 3.891], [10.07, 2.873, 6.575], [4.869, 9.344, 7.842], [8.942, 3.827, 4.321], [6.116, 2.409, 7.773], [0.373, 2.908, 1.669], [2.514, 8.982, 3.883], [7.086, 0.142, 3.392], [5.926, 7.283, 9.33], [3.634, 8.061, 9.949], [8.115, 9.107, 0.651], [7.434, 10.111, 8.432], [3.033, 4.211, 1.92], [8.445, 7.364, 7.421], [5.487, 4.909, 7.797], [5.588, 9.801, 0.112], [7.41, 1.503, 0.435], [9.037, 6.209, 9.814], [2.009, 9.693, 6.334], [7.418, 3.288, 2.259], [3.857, 2.45, 4.052], [6.407, 3.856, 9.961], [5.079, 2.294, 1.583], [8.884, 1.241, 4.943], [2.39, 0.461, 8.827], [3.106, 3.01, 6.456], [4.069, 7.955, 5.85], [4.609, 0.358, 5.544], [5.546, 5.785, 1.446], [2.354, 4.533, 4.611], [1.605, 7.167, 5.762], [8.717, 5.572, 2.245], [0.029, 0.071, 8.114], [3.572, 3.107, 9.796]], "Si": [[1.043, 1.778, 2.656], [5.025, 8.604, 9.323], [3.474, 2.754, 1.23], [9.773, 2.619, 5.023], [2.02, 7.693, 9.926], [2.593, 2.926, 4.912], [6.637, 3.838, 8.271], [1.509, 9.623, 7.888], [7.212, 10.152, 10.008], [5.573, 6.211, 3.032], [8.796, 0.248, 3.602], [8.905, 6.059, 8.184], [7.957, 4.504, 3.205], [2.555, 8.454, 5.403], [6.572, 2.763, 1.007], [7.175, 8.696, 4.006], [1.575, 6.534, 7.333], [2.743, 5.307, 3.174], [9.84, 3.854, 7.832], [5.098, 9.174, 6.224]], "Y": [[0.551, 1.144, 10.137], [0.661, 8.296, 2.861], [7.402, 7.071, 0.891], [4.367, 0.601, 3.292], [0.348, 4.932, 0.892], [4.302, 5.475, 9.693], [8.574, 9.373, 6.852], [4.238, 5.218, 5.947], [4.087, 1.718, 7.892]]}}, "run_times": ["a learned potential's quench at 7 K/ps in LAMMPS, 4 melts to a run, 4 runs (399 to 401 atoms): 2,816 to 3,770 s each on 4 vCPUs (AMD EPYC, Intel Xeon).", "a learned potential's quench of 6 small cells in LAMMPS (78 atoms): 226 s on 4 vCPUs (AMD EPYC).", "r²SCAN relaxation, 6 runs (78 to 81 atoms): 21 to 67 s each on 16 vCPUs (AMD EPYC, Intel Xeon).", "r²SCAN single point, 6 runs (78 to 81 atoms): 6 to 10 s each on 16 vCPUs (Intel Xeon).", "HSE06 single point, 6 runs (78 to 81 atoms): 12 to 49 s each on 16 vCPUs (AMD EPYC, Intel Xeon)."]}